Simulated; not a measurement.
{"series": "Thermal ALD from Ni(Me-amd)2 and SiH3CH3", "what_changes": "the film or its face", "about": "These values are gathered from the members' own records, and the series may have further members that aren't given here. A pair of members is compared in the methods that have both. The methods disagree on it if two put it in opposite orders, each by more than any stated margin, and it's otherwise too close to tell if one is within that margin. Signs are counted likewise. A percentage is null where the mean size is within the margin. Agreement between methods doesn't show that they're right.", "quantities": [{"quantity": "the lowest temperature at which the precursor by itself goes on depositing its metal, or a carbide, nitride, oxide or phosphide of it, in K", "methods_and_checks": ["Our own mean-field simulations of thermal ALD on one face of the film, every 25 °C from 50 to 650 °C, with rate constants from plane-wave DFT: rev-vdW-DF2's structures and vibrations, and each functional's single points. Doses are 10 Pa of the precursor for 2 s and 100 Pa of each co-reactant for 10 s. optB88-vdW is close kin to rev-vdW-DF2, and RPBE has no dispersion, which can give a molecule a false barrier to landing. The model has only the film's own surface and buries free carbon only where a quantity says so, so it can miss the decomposition that ends a real window. It assumes that by-products never return, so that an uphill cycle can run, that a dose of Si or B limits itself, and that just one layer of a compound film can react in a cycle, and mixes freely. It also assumes that H and a co-reactant's own species don't crowd the precursor's, though in DFT's layers they do. Many windows rest on that, so a note gives rev-vdW-DF2's value with shared crowding where it differs. Each cycle has its own list of steps, whose choice can change a carbon-bearing precursor's growth hundreds of times, and decide whether there is any. A full layer can jam, since a step's products need their whole size in it, which can give a false lack of growth. Growth can be very sensitive to those sizes: making one residue 7% smaller cut one cycle's a hundredfold, and giving fragments that differ only in H their own sizes, in place of one, moved some onsets by over 200 K, in several functionals alike. Growth counts as the film's where it's near its composition, the precursor doesn't go on depositing with its residues, and no one foreign solid stays favoured, with over one atom a nm² of its foreign elements on the face, through all the doses (in unlimited growth, the precursor's) of the last cycle, or of most of the last ones where they swing. One usually is after some dose, so a real film may be impure. Growth doesn't count as self-limited where a longer dose of the precursor, or of a co-reactant with Al or Zn, was found to raise the deposit steeply, to several layers. All four functionals put every checked deposition from a halide, a carbonyl or RuO4 too far uphill, by about half of its enthalpy's mean size, so a lack of growth, or etching, may be false even where they agree. This model missed our pass mark against published processes (70% of each outcome right, and temperatures within 50 K, better than guessing their median and 75% in order). So did an earlier version, whose cases guided its changes. It ran at its own doses, on flat faces, and is fitted to no case, but wasn't built blind to any. Growth counted, self-limited or not, at any temperature that the paper tried, unless one foreign solid stayed favoured. The figures are rev-vdW-DF2's. Its new cases are too few for a pass. Of 6 processes that grew the metal, it grew it in 3, but all of those are just old cases with one more dose. In 6 that grew an oxide or a nitride, it grew no metal, but nothing else either. For 7 precursors, its temperatures of decomposition were a mean 219 K from the published ones (42% of the absolute temperature; +162 K with its sign), or 120 K (23%; +40 K) if their carbon can become graphite, against 85 K for guessing their median. Many of the published ones are only upper bounds, and one is disputed. On the old cases, which are no test of the changes, it grew the metal in 19 of the 24 that did (RPBE in 4, and rev-vdW-DF2 in 2 if every adsorbate crowds every other), and wrongly in 3 of the 11 that didn't. It was off by 78 K (16%; +58 K) in 18 lowest reported temperatures of growth, against 47 K for guessing, and by 267 K (50%; +255 K) in 8 of decomposition, or 126 K (24%; +37 K) with graphite, against 86 K. Temperatures outside 50 to 650 °C count as those ends, and without graphite 9 of the 15 precursors didn't decompose below 650 °C. Most of the processes that grew the metal burn the ligands of Ru, Rh or Ir, and none confirms the model's growth from a chloride, or of a silicide or an aluminide. The model also missed our pass mark on published processes for Co, Cu, Ni, Pt, W and four nitrides, with no silicide or aluminide among them. They were listed beforehand, but the model was then changed after runs on closely related cycles, and a few weren't calculated. In rev-vdW-DF2 it grew the metal in 13 of 15 that did (7 if every adsorbate crowds every other, and 4 in RPBE), though two of those were only a Cu precursor's own decomposition. The count stayed at 13 until more of nitrogen's steps were added, which made it 14, but that came after these results had been seen, so the gain is no test. It grew the metal in just 2 of 12 more that had been set aside as poorer tests. It grew a conducting nitride in 2 of 10 that did, and only from 450 °C. Of 28 that gave an oxide, another nitride or nothing, it wrongly grew the conductor in 11 (4 with that crowding), and nothing in 14. With O₂ or O₃ as the only co-reactant, all 12 processes of Co, Cu, Ni and W really gave oxides, but it gave the metal in 7. It was off by a mean 122 K (23% of the absolute temperature; +89 K with its sign) in 11 lowest reported temperatures of growth, most of all on the nitrides, against 79 K for guessing their median. In 11 temperatures of decomposition, many only bounds and none on Cu or Ni, it was off by 264 K (51%; +264 K), or 135 K (26%; +84 K) with graphite, against 66 K. Those figures count as 650 °C the 2 that didn't grow below that, and the 7 that didn't decompose (1 with graphite)."], "members": [{"member": "NiSi(010)", "note": "Any metal from the precursor by itself grows at this compound face's rates, though it would soon cover the face, so such growth may be false. As the precursor lands, a ligand already lets go of much of its hold on the metal, so its binding includes that, and its first barriers aren't those of the whole molecule. Whether a search finds such a form is partly chance, and can make similar precursors' binding differ by over 2 eV. The precursor's carbon has no sink in the model's main runs, so any that stays shuts the face, and limits the growth by assumption. A lack of deposition by the precursor alone, or a window's upper end, is therefore no sign that it's stable. In the other limit, if its carbon can also become graphite with no barrier, which may be too easy, the precursor alone first goes on depositing at 175 °C in rev-vdW-DF2. Only bare C atoms and chains become graphite, so any other fragments can jam the face, and delay that by over 100 K. Near or below the simulated amounts of Ni*, DFT's layers rebuild the face or react, so their saturation is unsure, and a real face may go on reacting.", "rev-vdW-DF2": 448.0, "r²SCAN+rVV10": 473.0, "optB88-vdW": 448.0, "RPBE": 423.0}, {"member": "NiSi(111)", "note": "With shared crowding, 448 K. Any metal from the precursor by itself grows at this compound face's rates, though it would soon cover the face, so such growth may be false. As the precursor lands, a ligand already lets go of much of its hold on the metal, so its binding includes that, and its first barriers aren't those of the whole molecule. Whether a search finds such a form is partly chance, and can make similar precursors' binding differ by over 2 eV. The precursor's carbon has no sink in the model's main runs, so any that stays shuts the face, and limits the growth by assumption. A lack of deposition by the precursor alone, or a window's upper end, is therefore no sign that it's stable. In the other limit, if its carbon can also become graphite with no barrier, which may be too easy, the precursor alone first goes on depositing at 150 °C in rev-vdW-DF2. Only bare C atoms and chains become graphite, so any other fragments can jam the face, and delay that by over 100 K.", "rev-vdW-DF2": 423.0, "r²SCAN+rVV10": 423.0, "optB88-vdW": 448.0, "RPBE": 523.0}, {"member": "NiSi₂(111)", "note": "With shared crowding, 748 K. Any metal from the precursor by itself grows at this compound face's rates, though it would soon cover the face, so such growth may be false. As the precursor lands, a ligand already lets go of much of its hold on the metal, so its binding includes that, and its first barriers aren't those of the whole molecule. Whether a search finds such a form is partly chance, and can make similar precursors' binding differ by over 2 eV. The precursor's carbon has no sink in the model's main runs, so any that stays shuts the face, and limits the growth by assumption. A lack of deposition by the precursor alone, or a window's upper end, is therefore no sign that it's stable. In the other limit, if its carbon can also become graphite with no barrier, which may be too easy, the precursor alone first goes on depositing at 325 °C in rev-vdW-DF2. Only bare C atoms and chains become graphite, so any other fragments can jam the face, and delay that by over 100 K. Near or below the simulated amounts of Ni* and CH3*, DFT's layers rebuild the face or react, so their saturation is unsure, and a real face may go on reacting.", "rev-vdW-DF2": 598.0, "r²SCAN+rVV10": 623.0, "optB88-vdW": 573.0, "RPBE": 673.0}, {"member": "δ-Ni₂Si(100)", "note": "Perhaps lower in rev-vdW-DF2, r²SCAN+rVV10, optB88-vdW and RPBE. Any metal from the precursor by itself grows at this compound face's rates, though it would soon cover the face, so such growth may be false. As the precursor lands, a ligand already lets go of much of its hold on the metal, so its binding includes that, and its first barriers aren't those of the whole molecule. Whether a search finds such a form is partly chance, and can make similar precursors' binding differ by over 2 eV. The precursor's carbon has no sink in the model's main runs, so any that stays shuts the face, and limits the growth by assumption. A lack of deposition by the precursor alone, or a window's upper end, is therefore no sign that it's stable. In the other limit, if its carbon can also become graphite with no barrier, which may be too easy, the precursor alone first goes on depositing at 50 °C in rev-vdW-DF2. Only bare C atoms and chains become graphite, so any other fragments can jam the face, and delay that by over 100 K.", "rev-vdW-DF2": 323.0, "r²SCAN+rVV10": 323.0, "optB88-vdW": 323.0, "RPBE": 323.0}], "agreement": {"margin": 25.0, "all methods but RPBE": {"on_each_member's_sign": {"agree": 4, "disagree": 0}, "on_each_pair's_order": {"agree": 5, "disagree": 0, "too_close_to_tell": 1}}, "all methods": {"on_each_member's_sign": {"agree": 4, "disagree": 0}, "on_each_pair's_order": {"agree": 5, "disagree": 1}}, "r²SCAN+rVV10 against rev-vdW-DF2": {"on_each_member's_sign": {"agree": 4, "disagree": 0}, "on_each_pair's_order": {"agree": 5, "disagree": 0, "too_close_to_tell": 1}, "mean_difference": 12.5, "mean_absolute_difference_as_percent_of_the_mean_size": 2.8, "mean_absolute_difference_in_changes_between_members_as_percent_of_their_mean_size": 11.8}, "optB88-vdW against rev-vdW-DF2": {"on_each_member's_sign": {"agree": 4, "disagree": 0}, "on_each_pair's_order": {"agree": 5, "disagree": 0, "too_close_to_tell": 1}, "mean_difference": 0.0, "mean_absolute_difference_as_percent_of_the_mean_size": 2.8, "mean_absolute_difference_in_changes_between_members_as_percent_of_their_mean_size": 17.6}, "RPBE against rev-vdW-DF2": {"on_each_member's_sign": {"agree": 4, "disagree": 0}, "on_each_pair's_order": {"agree": 5, "disagree": 0, "too_close_to_tell": 1}, "mean_difference": 37.5, "mean_absolute_difference_as_percent_of_the_mean_size": 11.2, "mean_absolute_difference_in_changes_between_members_as_percent_of_their_mean_size": 52.9}}}, {"quantity": "the lowest temperature at which one dose of the precursor by itself leaves a C atom a nm² in broken ligands, in K", "methods_and_checks": ["Our own mean-field simulations of thermal ALD on one face of the film, every 25 °C from 50 to 650 °C, with rate constants from plane-wave DFT: rev-vdW-DF2's structures and vibrations, and each functional's single points. Doses are 10 Pa of the precursor for 2 s and 100 Pa of each co-reactant for 10 s. optB88-vdW is close kin to rev-vdW-DF2, and RPBE has no dispersion, which can give a molecule a false barrier to landing. The model has only the film's own surface and buries free carbon only where a quantity says so, so it can miss the decomposition that ends a real window. It assumes that by-products never return, so that an uphill cycle can run, that a dose of Si or B limits itself, and that just one layer of a compound film can react in a cycle, and mixes freely. It also assumes that H and a co-reactant's own species don't crowd the precursor's, though in DFT's layers they do. Many windows rest on that, so a note gives rev-vdW-DF2's value with shared crowding where it differs. Each cycle has its own list of steps, whose choice can change a carbon-bearing precursor's growth hundreds of times, and decide whether there is any. A full layer can jam, since a step's products need their whole size in it, which can give a false lack of growth. Growth can be very sensitive to those sizes: making one residue 7% smaller cut one cycle's a hundredfold, and giving fragments that differ only in H their own sizes, in place of one, moved some onsets by over 200 K, in several functionals alike. Growth counts as the film's where it's near its composition, the precursor doesn't go on depositing with its residues, and no one foreign solid stays favoured, with over one atom a nm² of its foreign elements on the face, through all the doses (in unlimited growth, the precursor's) of the last cycle, or of most of the last ones where they swing. One usually is after some dose, so a real film may be impure. Growth doesn't count as self-limited where a longer dose of the precursor, or of a co-reactant with Al or Zn, was found to raise the deposit steeply, to several layers. All four functionals put every checked deposition from a halide, a carbonyl or RuO4 too far uphill, by about half of its enthalpy's mean size, so a lack of growth, or etching, may be false even where they agree. This model missed our pass mark against published processes (70% of each outcome right, and temperatures within 50 K, better than guessing their median and 75% in order). So did an earlier version, whose cases guided its changes. It ran at its own doses, on flat faces, and is fitted to no case, but wasn't built blind to any. Growth counted, self-limited or not, at any temperature that the paper tried, unless one foreign solid stayed favoured. The figures are rev-vdW-DF2's. Its new cases are too few for a pass. Of 6 processes that grew the metal, it grew it in 3, but all of those are just old cases with one more dose. In 6 that grew an oxide or a nitride, it grew no metal, but nothing else either. For 7 precursors, its temperatures of decomposition were a mean 219 K from the published ones (42% of the absolute temperature; +162 K with its sign), or 120 K (23%; +40 K) if their carbon can become graphite, against 85 K for guessing their median. Many of the published ones are only upper bounds, and one is disputed. On the old cases, which are no test of the changes, it grew the metal in 19 of the 24 that did (RPBE in 4, and rev-vdW-DF2 in 2 if every adsorbate crowds every other), and wrongly in 3 of the 11 that didn't. It was off by 78 K (16%; +58 K) in 18 lowest reported temperatures of growth, against 47 K for guessing, and by 267 K (50%; +255 K) in 8 of decomposition, or 126 K (24%; +37 K) with graphite, against 86 K. Temperatures outside 50 to 650 °C count as those ends, and without graphite 9 of the 15 precursors didn't decompose below 650 °C. Most of the processes that grew the metal burn the ligands of Ru, Rh or Ir, and none confirms the model's growth from a chloride, or of a silicide or an aluminide. The model also missed our pass mark on published processes for Co, Cu, Ni, Pt, W and four nitrides, with no silicide or aluminide among them. They were listed beforehand, but the model was then changed after runs on closely related cycles, and a few weren't calculated. In rev-vdW-DF2 it grew the metal in 13 of 15 that did (7 if every adsorbate crowds every other, and 4 in RPBE), though two of those were only a Cu precursor's own decomposition. The count stayed at 13 until more of nitrogen's steps were added, which made it 14, but that came after these results had been seen, so the gain is no test. It grew the metal in just 2 of 12 more that had been set aside as poorer tests. It grew a conducting nitride in 2 of 10 that did, and only from 450 °C. Of 28 that gave an oxide, another nitride or nothing, it wrongly grew the conductor in 11 (4 with that crowding), and nothing in 14. With O₂ or O₃ as the only co-reactant, all 12 processes of Co, Cu, Ni and W really gave oxides, but it gave the metal in 7. It was off by a mean 122 K (23% of the absolute temperature; +89 K with its sign) in 11 lowest reported temperatures of growth, most of all on the nitrides, against 79 K for guessing their median. In 11 temperatures of decomposition, many only bounds and none on Cu or Ni, it was off by 264 K (51%; +264 K), or 135 K (26%; +84 K) with graphite, against 66 K. Those figures count as 650 °C the 2 that didn't grow below that, and the 7 that didn't decompose (1 with graphite)."], "members": [{"member": "NiSi(010)", "note": "Perhaps lower in rev-vdW-DF2, r²SCAN+rVV10, optB88-vdW and RPBE. With shared crowding, 348 K. Any metal from the precursor by itself grows at this compound face's rates, though it would soon cover the face, so such growth may be false. As the precursor lands, a ligand already lets go of much of its hold on the metal, so its binding includes that, and its first barriers aren't those of the whole molecule. Whether a search finds such a form is partly chance, and can make similar precursors' binding differ by over 2 eV. The precursor's carbon has no sink in the model's main runs, so any that stays shuts the face, and limits the growth by assumption. A lack of deposition by the precursor alone, or a window's upper end, is therefore no sign that it's stable. In the other limit, if its carbon can also become graphite with no barrier, which may be too easy, the precursor alone first goes on depositing at 175 °C in rev-vdW-DF2. Only bare C atoms and chains become graphite, so any other fragments can jam the face, and delay that by over 100 K. Near or below the simulated amounts of Ni*, DFT's layers rebuild the face or react, so their saturation is unsure, and a real face may go on reacting.", "rev-vdW-DF2": 323.0, "r²SCAN+rVV10": 323.0, "optB88-vdW": 323.0, "RPBE": 323.0}, {"member": "NiSi(111)", "note": "Perhaps lower in rev-vdW-DF2, r²SCAN+rVV10, optB88-vdW and RPBE. Any metal from the precursor by itself grows at this compound face's rates, though it would soon cover the face, so such growth may be false. As the precursor lands, a ligand already lets go of much of its hold on the metal, so its binding includes that, and its first barriers aren't those of the whole molecule. Whether a search finds such a form is partly chance, and can make similar precursors' binding differ by over 2 eV. The precursor's carbon has no sink in the model's main runs, so any that stays shuts the face, and limits the growth by assumption. A lack of deposition by the precursor alone, or a window's upper end, is therefore no sign that it's stable. In the other limit, if its carbon can also become graphite with no barrier, which may be too easy, the precursor alone first goes on depositing at 150 °C in rev-vdW-DF2. Only bare C atoms and chains become graphite, so any other fragments can jam the face, and delay that by over 100 K.", "rev-vdW-DF2": 323.0, "r²SCAN+rVV10": 323.0, "optB88-vdW": 323.0, "RPBE": 323.0}, {"member": "NiSi₂(111)", "note": "Perhaps lower in rev-vdW-DF2, r²SCAN+rVV10, optB88-vdW and RPBE. With shared crowding, 398 K. Any metal from the precursor by itself grows at this compound face's rates, though it would soon cover the face, so such growth may be false. As the precursor lands, a ligand already lets go of much of its hold on the metal, so its binding includes that, and its first barriers aren't those of the whole molecule. Whether a search finds such a form is partly chance, and can make similar precursors' binding differ by over 2 eV. The precursor's carbon has no sink in the model's main runs, so any that stays shuts the face, and limits the growth by assumption. A lack of deposition by the precursor alone, or a window's upper end, is therefore no sign that it's stable. In the other limit, if its carbon can also become graphite with no barrier, which may be too easy, the precursor alone first goes on depositing at 325 °C in rev-vdW-DF2. Only bare C atoms and chains become graphite, so any other fragments can jam the face, and delay that by over 100 K. Near or below the simulated amounts of Ni* and CH3*, DFT's layers rebuild the face or react, so their saturation is unsure, and a real face may go on reacting.", "rev-vdW-DF2": 323.0, "r²SCAN+rVV10": 323.0, "optB88-vdW": 323.0, "RPBE": 323.0}, {"member": "δ-Ni₂Si(100)", "note": "Perhaps lower in rev-vdW-DF2, r²SCAN+rVV10, optB88-vdW and RPBE. Any metal from the precursor by itself grows at this compound face's rates, though it would soon cover the face, so such growth may be false. As the precursor lands, a ligand already lets go of much of its hold on the metal, so its binding includes that, and its first barriers aren't those of the whole molecule. Whether a search finds such a form is partly chance, and can make similar precursors' binding differ by over 2 eV. The precursor's carbon has no sink in the model's main runs, so any that stays shuts the face, and limits the growth by assumption. A lack of deposition by the precursor alone, or a window's upper end, is therefore no sign that it's stable. In the other limit, if its carbon can also become graphite with no barrier, which may be too easy, the precursor alone first goes on depositing at 50 °C in rev-vdW-DF2. Only bare C atoms and chains become graphite, so any other fragments can jam the face, and delay that by over 100 K.", "rev-vdW-DF2": 323.0, "r²SCAN+rVV10": 323.0, "optB88-vdW": 323.0, "RPBE": 323.0}], "agreement": {"margin": 25.0, "all methods but RPBE": {"on_each_member's_sign": {"agree": 4, "disagree": 0}, "on_each_pair's_order": {"agree": 0, "disagree": 0, "too_close_to_tell": 6}}, "all methods": {"on_each_member's_sign": {"agree": 4, "disagree": 0}, "on_each_pair's_order": {"agree": 0, "disagree": 0, "too_close_to_tell": 6}}, "r²SCAN+rVV10 against rev-vdW-DF2": {"on_each_member's_sign": {"agree": 4, "disagree": 0}, "on_each_pair's_order": {"agree": 0, "disagree": 0, "too_close_to_tell": 6}, "mean_difference": 0.0, "mean_absolute_difference_as_percent_of_the_mean_size": 0.0, "mean_absolute_difference_in_changes_between_members_as_percent_of_their_mean_size": null}, "optB88-vdW against rev-vdW-DF2": {"on_each_member's_sign": {"agree": 4, "disagree": 0}, "on_each_pair's_order": {"agree": 0, "disagree": 0, "too_close_to_tell": 6}, "mean_difference": 0.0, "mean_absolute_difference_as_percent_of_the_mean_size": 0.0, "mean_absolute_difference_in_changes_between_members_as_percent_of_their_mean_size": null}, "RPBE against rev-vdW-DF2": {"on_each_member's_sign": {"agree": 4, "disagree": 0}, "on_each_pair's_order": {"agree": 0, "disagree": 0, "too_close_to_tell": 6}, "mean_difference": 0.0, "mean_absolute_difference_as_percent_of_the_mean_size": 0.0, "mean_absolute_difference_in_changes_between_members_as_percent_of_their_mean_size": null}}}, {"quantity": "the lowest temperature at which the precursor by itself goes on depositing if its carbon can also become graphite with no barrier, in K", "methods_and_checks": ["Our own mean-field simulations of thermal ALD on one face of the film, every 25 °C from 50 to 650 °C, with rate constants from plane-wave DFT: rev-vdW-DF2's structures and vibrations, and each functional's single points. Doses are 10 Pa of the precursor for 2 s and 100 Pa of each co-reactant for 10 s. optB88-vdW is close kin to rev-vdW-DF2, and RPBE has no dispersion, which can give a molecule a false barrier to landing. The model has only the film's own surface and buries free carbon only where a quantity says so, so it can miss the decomposition that ends a real window. It assumes that by-products never return, so that an uphill cycle can run, that a dose of Si or B limits itself, and that just one layer of a compound film can react in a cycle, and mixes freely. It also assumes that H and a co-reactant's own species don't crowd the precursor's, though in DFT's layers they do. Many windows rest on that, so a note gives rev-vdW-DF2's value with shared crowding where it differs. Each cycle has its own list of steps, whose choice can change a carbon-bearing precursor's growth hundreds of times, and decide whether there is any. A full layer can jam, since a step's products need their whole size in it, which can give a false lack of growth. Growth can be very sensitive to those sizes: making one residue 7% smaller cut one cycle's a hundredfold, and giving fragments that differ only in H their own sizes, in place of one, moved some onsets by over 200 K, in several functionals alike. Growth counts as the film's where it's near its composition, the precursor doesn't go on depositing with its residues, and no one foreign solid stays favoured, with over one atom a nm² of its foreign elements on the face, through all the doses (in unlimited growth, the precursor's) of the last cycle, or of most of the last ones where they swing. One usually is after some dose, so a real film may be impure. Growth doesn't count as self-limited where a longer dose of the precursor, or of a co-reactant with Al or Zn, was found to raise the deposit steeply, to several layers. All four functionals put every checked deposition from a halide, a carbonyl or RuO4 too far uphill, by about half of its enthalpy's mean size, so a lack of growth, or etching, may be false even where they agree. This model missed our pass mark against published processes (70% of each outcome right, and temperatures within 50 K, better than guessing their median and 75% in order). So did an earlier version, whose cases guided its changes. It ran at its own doses, on flat faces, and is fitted to no case, but wasn't built blind to any. Growth counted, self-limited or not, at any temperature that the paper tried, unless one foreign solid stayed favoured. The figures are rev-vdW-DF2's. Its new cases are too few for a pass. Of 6 processes that grew the metal, it grew it in 3, but all of those are just old cases with one more dose. In 6 that grew an oxide or a nitride, it grew no metal, but nothing else either. For 7 precursors, its temperatures of decomposition were a mean 219 K from the published ones (42% of the absolute temperature; +162 K with its sign), or 120 K (23%; +40 K) if their carbon can become graphite, against 85 K for guessing their median. Many of the published ones are only upper bounds, and one is disputed. On the old cases, which are no test of the changes, it grew the metal in 19 of the 24 that did (RPBE in 4, and rev-vdW-DF2 in 2 if every adsorbate crowds every other), and wrongly in 3 of the 11 that didn't. It was off by 78 K (16%; +58 K) in 18 lowest reported temperatures of growth, against 47 K for guessing, and by 267 K (50%; +255 K) in 8 of decomposition, or 126 K (24%; +37 K) with graphite, against 86 K. Temperatures outside 50 to 650 °C count as those ends, and without graphite 9 of the 15 precursors didn't decompose below 650 °C. Most of the processes that grew the metal burn the ligands of Ru, Rh or Ir, and none confirms the model's growth from a chloride, or of a silicide or an aluminide. The model also missed our pass mark on published processes for Co, Cu, Ni, Pt, W and four nitrides, with no silicide or aluminide among them. They were listed beforehand, but the model was then changed after runs on closely related cycles, and a few weren't calculated. In rev-vdW-DF2 it grew the metal in 13 of 15 that did (7 if every adsorbate crowds every other, and 4 in RPBE), though two of those were only a Cu precursor's own decomposition. The count stayed at 13 until more of nitrogen's steps were added, which made it 14, but that came after these results had been seen, so the gain is no test. It grew the metal in just 2 of 12 more that had been set aside as poorer tests. It grew a conducting nitride in 2 of 10 that did, and only from 450 °C. Of 28 that gave an oxide, another nitride or nothing, it wrongly grew the conductor in 11 (4 with that crowding), and nothing in 14. With O₂ or O₃ as the only co-reactant, all 12 processes of Co, Cu, Ni and W really gave oxides, but it gave the metal in 7. It was off by a mean 122 K (23% of the absolute temperature; +89 K with its sign) in 11 lowest reported temperatures of growth, most of all on the nitrides, against 79 K for guessing their median. In 11 temperatures of decomposition, many only bounds and none on Cu or Ni, it was off by 264 K (51%; +264 K), or 135 K (26%; +84 K) with graphite, against 66 K. Those figures count as 650 °C the 2 that didn't grow below that, and the 7 that didn't decompose (1 with graphite)."], "members": [{"member": "NiSi(010)", "note": "Any metal from the precursor by itself grows at this compound face's rates, though it would soon cover the face, so such growth may be false. As the precursor lands, a ligand already lets go of much of its hold on the metal, so its binding includes that, and its first barriers aren't those of the whole molecule. Whether a search finds such a form is partly chance, and can make similar precursors' binding differ by over 2 eV. The precursor's carbon has no sink in the model's main runs, so any that stays shuts the face, and limits the growth by assumption. A lack of deposition by the precursor alone, or a window's upper end, is therefore no sign that it's stable. In the other limit, if its carbon can also become graphite with no barrier, which may be too easy, the precursor alone first goes on depositing at 175 °C in rev-vdW-DF2. Only bare C atoms and chains become graphite, so any other fragments can jam the face, and delay that by over 100 K. Near or below the simulated amounts of Ni*, DFT's layers rebuild the face or react, so their saturation is unsure, and a real face may go on reacting.", "rev-vdW-DF2": 448.0, "r²SCAN+rVV10": 473.0, "optB88-vdW": 448.0, "RPBE": 423.0}, {"member": "NiSi(111)", "note": "With shared crowding, 448 K. Any metal from the precursor by itself grows at this compound face's rates, though it would soon cover the face, so such growth may be false. As the precursor lands, a ligand already lets go of much of its hold on the metal, so its binding includes that, and its first barriers aren't those of the whole molecule. Whether a search finds such a form is partly chance, and can make similar precursors' binding differ by over 2 eV. The precursor's carbon has no sink in the model's main runs, so any that stays shuts the face, and limits the growth by assumption. A lack of deposition by the precursor alone, or a window's upper end, is therefore no sign that it's stable. In the other limit, if its carbon can also become graphite with no barrier, which may be too easy, the precursor alone first goes on depositing at 150 °C in rev-vdW-DF2. Only bare C atoms and chains become graphite, so any other fragments can jam the face, and delay that by over 100 K.", "rev-vdW-DF2": 423.0, "r²SCAN+rVV10": 423.0, "optB88-vdW": 448.0, "RPBE": 523.0}, {"member": "NiSi₂(111)", "note": "With shared crowding, 748 K. Any metal from the precursor by itself grows at this compound face's rates, though it would soon cover the face, so such growth may be false. As the precursor lands, a ligand already lets go of much of its hold on the metal, so its binding includes that, and its first barriers aren't those of the whole molecule. Whether a search finds such a form is partly chance, and can make similar precursors' binding differ by over 2 eV. The precursor's carbon has no sink in the model's main runs, so any that stays shuts the face, and limits the growth by assumption. A lack of deposition by the precursor alone, or a window's upper end, is therefore no sign that it's stable. In the other limit, if its carbon can also become graphite with no barrier, which may be too easy, the precursor alone first goes on depositing at 325 °C in rev-vdW-DF2. Only bare C atoms and chains become graphite, so any other fragments can jam the face, and delay that by over 100 K. Near or below the simulated amounts of Ni* and CH3*, DFT's layers rebuild the face or react, so their saturation is unsure, and a real face may go on reacting.", "rev-vdW-DF2": 598.0, "r²SCAN+rVV10": 623.0, "optB88-vdW": 573.0, "RPBE": 673.0}, {"member": "δ-Ni₂Si(100)", "note": "Perhaps lower in rev-vdW-DF2, r²SCAN+rVV10, optB88-vdW and RPBE. Any metal from the precursor by itself grows at this compound face's rates, though it would soon cover the face, so such growth may be false. As the precursor lands, a ligand already lets go of much of its hold on the metal, so its binding includes that, and its first barriers aren't those of the whole molecule. Whether a search finds such a form is partly chance, and can make similar precursors' binding differ by over 2 eV. The precursor's carbon has no sink in the model's main runs, so any that stays shuts the face, and limits the growth by assumption. A lack of deposition by the precursor alone, or a window's upper end, is therefore no sign that it's stable. In the other limit, if its carbon can also become graphite with no barrier, which may be too easy, the precursor alone first goes on depositing at 50 °C in rev-vdW-DF2. Only bare C atoms and chains become graphite, so any other fragments can jam the face, and delay that by over 100 K.", "rev-vdW-DF2": 323.0, "r²SCAN+rVV10": 323.0, "optB88-vdW": 323.0, "RPBE": 323.0}], "agreement": {"margin": 25.0, "all methods but RPBE": {"on_each_member's_sign": {"agree": 4, "disagree": 0}, "on_each_pair's_order": {"agree": 5, "disagree": 0, "too_close_to_tell": 1}}, "all methods": {"on_each_member's_sign": {"agree": 4, "disagree": 0}, "on_each_pair's_order": {"agree": 5, "disagree": 1}}, "r²SCAN+rVV10 against rev-vdW-DF2": {"on_each_member's_sign": {"agree": 4, "disagree": 0}, "on_each_pair's_order": {"agree": 5, "disagree": 0, "too_close_to_tell": 1}, "mean_difference": 12.5, "mean_absolute_difference_as_percent_of_the_mean_size": 2.8, "mean_absolute_difference_in_changes_between_members_as_percent_of_their_mean_size": 11.8}, "optB88-vdW against rev-vdW-DF2": {"on_each_member's_sign": {"agree": 4, "disagree": 0}, "on_each_pair's_order": {"agree": 5, "disagree": 0, "too_close_to_tell": 1}, "mean_difference": 0.0, "mean_absolute_difference_as_percent_of_the_mean_size": 2.8, "mean_absolute_difference_in_changes_between_members_as_percent_of_their_mean_size": 17.6}, "RPBE against rev-vdW-DF2": {"on_each_member's_sign": {"agree": 4, "disagree": 0}, "on_each_pair's_order": {"agree": 5, "disagree": 0, "too_close_to_tell": 1}, "mean_difference": 37.5, "mean_absolute_difference_as_percent_of_the_mean_size": 11.2, "mean_absolute_difference_in_changes_between_members_as_percent_of_their_mean_size": 52.9}}}, {"quantity": "the width of the film's window of self-limited growth up to 400 °C, in K (25 for each temperature in it)", "methods_and_checks": ["Our own mean-field simulations of thermal ALD on one face of the film, every 25 °C from 50 to 650 °C, with rate constants from plane-wave DFT: rev-vdW-DF2's structures and vibrations, and each functional's single points. Doses are 10 Pa of the precursor for 2 s and 100 Pa of each co-reactant for 10 s. optB88-vdW is close kin to rev-vdW-DF2, and RPBE has no dispersion, which can give a molecule a false barrier to landing. The model has only the film's own surface and buries free carbon only where a quantity says so, so it can miss the decomposition that ends a real window. It assumes that by-products never return, so that an uphill cycle can run, that a dose of Si or B limits itself, and that just one layer of a compound film can react in a cycle, and mixes freely. It also assumes that H and a co-reactant's own species don't crowd the precursor's, though in DFT's layers they do. Many windows rest on that, so a note gives rev-vdW-DF2's value with shared crowding where it differs. Each cycle has its own list of steps, whose choice can change a carbon-bearing precursor's growth hundreds of times, and decide whether there is any. A full layer can jam, since a step's products need their whole size in it, which can give a false lack of growth. Growth can be very sensitive to those sizes: making one residue 7% smaller cut one cycle's a hundredfold, and giving fragments that differ only in H their own sizes, in place of one, moved some onsets by over 200 K, in several functionals alike. Growth counts as the film's where it's near its composition, the precursor doesn't go on depositing with its residues, and no one foreign solid stays favoured, with over one atom a nm² of its foreign elements on the face, through all the doses (in unlimited growth, the precursor's) of the last cycle, or of most of the last ones where they swing. One usually is after some dose, so a real film may be impure. Growth doesn't count as self-limited where a longer dose of the precursor, or of a co-reactant with Al or Zn, was found to raise the deposit steeply, to several layers. All four functionals put every checked deposition from a halide, a carbonyl or RuO4 too far uphill, by about half of its enthalpy's mean size, so a lack of growth, or etching, may be false even where they agree. This model missed our pass mark against published processes (70% of each outcome right, and temperatures within 50 K, better than guessing their median and 75% in order). So did an earlier version, whose cases guided its changes. It ran at its own doses, on flat faces, and is fitted to no case, but wasn't built blind to any. Growth counted, self-limited or not, at any temperature that the paper tried, unless one foreign solid stayed favoured. The figures are rev-vdW-DF2's. Its new cases are too few for a pass. Of 6 processes that grew the metal, it grew it in 3, but all of those are just old cases with one more dose. In 6 that grew an oxide or a nitride, it grew no metal, but nothing else either. For 7 precursors, its temperatures of decomposition were a mean 219 K from the published ones (42% of the absolute temperature; +162 K with its sign), or 120 K (23%; +40 K) if their carbon can become graphite, against 85 K for guessing their median. Many of the published ones are only upper bounds, and one is disputed. On the old cases, which are no test of the changes, it grew the metal in 19 of the 24 that did (RPBE in 4, and rev-vdW-DF2 in 2 if every adsorbate crowds every other), and wrongly in 3 of the 11 that didn't. It was off by 78 K (16%; +58 K) in 18 lowest reported temperatures of growth, against 47 K for guessing, and by 267 K (50%; +255 K) in 8 of decomposition, or 126 K (24%; +37 K) with graphite, against 86 K. Temperatures outside 50 to 650 °C count as those ends, and without graphite 9 of the 15 precursors didn't decompose below 650 °C. Most of the processes that grew the metal burn the ligands of Ru, Rh or Ir, and none confirms the model's growth from a chloride, or of a silicide or an aluminide. The model also missed our pass mark on published processes for Co, Cu, Ni, Pt, W and four nitrides, with no silicide or aluminide among them. They were listed beforehand, but the model was then changed after runs on closely related cycles, and a few weren't calculated. In rev-vdW-DF2 it grew the metal in 13 of 15 that did (7 if every adsorbate crowds every other, and 4 in RPBE), though two of those were only a Cu precursor's own decomposition. The count stayed at 13 until more of nitrogen's steps were added, which made it 14, but that came after these results had been seen, so the gain is no test. It grew the metal in just 2 of 12 more that had been set aside as poorer tests. It grew a conducting nitride in 2 of 10 that did, and only from 450 °C. Of 28 that gave an oxide, another nitride or nothing, it wrongly grew the conductor in 11 (4 with that crowding), and nothing in 14. With O₂ or O₃ as the only co-reactant, all 12 processes of Co, Cu, Ni and W really gave oxides, but it gave the metal in 7. It was off by a mean 122 K (23% of the absolute temperature; +89 K with its sign) in 11 lowest reported temperatures of growth, most of all on the nitrides, against 79 K for guessing their median. In 11 temperatures of decomposition, many only bounds and none on Cu or Ni, it was off by 264 K (51%; +264 K), or 135 K (26%; +84 K) with graphite, against 66 K. Those figures count as 650 °C the 2 that didn't grow below that, and the 7 that didn't decompose (1 with graphite)."], "members": [{"member": "NiSi(010)", "note": "Any metal from the precursor by itself grows at this compound face's rates, though it would soon cover the face, so such growth may be false. As the precursor lands, a ligand already lets go of much of its hold on the metal, so its binding includes that, and its first barriers aren't those of the whole molecule. Whether a search finds such a form is partly chance, and can make similar precursors' binding differ by over 2 eV. The precursor's carbon has no sink in the model's main runs, so any that stays shuts the face, and limits the growth by assumption. A lack of deposition by the precursor alone, or a window's upper end, is therefore no sign that it's stable. In the other limit, if its carbon can also become graphite with no barrier, which may be too easy, the precursor alone first goes on depositing at 175 °C in rev-vdW-DF2. Only bare C atoms and chains become graphite, so any other fragments can jam the face, and delay that by over 100 K. Growth counts as self-limited at 200 °C in rev-vdW-DF2, though it's unlimited at a lower temperature. Only thresholds tell the two apart, so it may still rise in step with the dose. In rev-vdW-DF2 at 200 to 275 and 350 to 375 °C a dose converts or removes nearly all of the main solid in the one layer within reach, so with a deeper reach it might go on. Near or below the simulated amounts of Ni*, DFT's layers rebuild the face or react, so their saturation is unsure, and a real face may go on reacting.", "rev-vdW-DF2": 0.0, "r²SCAN+rVV10": 0.0, "optB88-vdW": 0.0, "RPBE": 0.0}, {"member": "NiSi(111)", "note": "Any metal from the precursor by itself grows at this compound face's rates, though it would soon cover the face, so such growth may be false. As the precursor lands, a ligand already lets go of much of its hold on the metal, so its binding includes that, and its first barriers aren't those of the whole molecule. Whether a search finds such a form is partly chance, and can make similar precursors' binding differ by over 2 eV. The precursor's carbon has no sink in the model's main runs, so any that stays shuts the face, and limits the growth by assumption. A lack of deposition by the precursor alone, or a window's upper end, is therefore no sign that it's stable. In the other limit, if its carbon can also become graphite with no barrier, which may be too easy, the precursor alone first goes on depositing at 150 °C in rev-vdW-DF2. Only bare C atoms and chains become graphite, so any other fragments can jam the face, and delay that by over 100 K. ", "rev-vdW-DF2": 0.0, "r²SCAN+rVV10": 0.0, "optB88-vdW": 0.0, "RPBE": 0.0}, {"member": "NiSi₂(111)", "note": "Any metal from the precursor by itself grows at this compound face's rates, though it would soon cover the face, so such growth may be false. As the precursor lands, a ligand already lets go of much of its hold on the metal, so its binding includes that, and its first barriers aren't those of the whole molecule. Whether a search finds such a form is partly chance, and can make similar precursors' binding differ by over 2 eV. The precursor's carbon has no sink in the model's main runs, so any that stays shuts the face, and limits the growth by assumption. A lack of deposition by the precursor alone, or a window's upper end, is therefore no sign that it's stable. In the other limit, if its carbon can also become graphite with no barrier, which may be too easy, the precursor alone first goes on depositing at 325 °C in rev-vdW-DF2. Only bare C atoms and chains become graphite, so any other fragments can jam the face, and delay that by over 100 K. In rev-vdW-DF2 at 250 to 275 and 400 °C a dose converts or removes nearly all of the main solid in the one layer within reach, so with a deeper reach it might go on. Near or below the simulated amounts of Ni* and CH3*, DFT's layers rebuild the face or react, so their saturation is unsure, and a real face may go on reacting.", "rev-vdW-DF2": 0.0, "r²SCAN+rVV10": 0.0, "optB88-vdW": 0.0, "RPBE": 0.0}, {"member": "δ-Ni₂Si(100)", "note": "Any metal from the precursor by itself grows at this compound face's rates, though it would soon cover the face, so such growth may be false. As the precursor lands, a ligand already lets go of much of its hold on the metal, so its binding includes that, and its first barriers aren't those of the whole molecule. Whether a search finds such a form is partly chance, and can make similar precursors' binding differ by over 2 eV. The precursor's carbon has no sink in the model's main runs, so any that stays shuts the face, and limits the growth by assumption. A lack of deposition by the precursor alone, or a window's upper end, is therefore no sign that it's stable. In the other limit, if its carbon can also become graphite with no barrier, which may be too easy, the precursor alone first goes on depositing at 50 °C in rev-vdW-DF2. Only bare C atoms and chains become graphite, so any other fragments can jam the face, and delay that by over 100 K. At 125 °C in rev-vdW-DF2 the cycles don't settle, but swing, and their mean is given. Such swings need the model's uniform layer, and may not be real. In rev-vdW-DF2 at 125 to 150 °C a dose converts or removes nearly all of the main solid in the one layer within reach, so with a deeper reach it might go on. Near or below the simulated amounts of Si*, DFT's layers rebuild the face or react, so their saturation is unsure, and a real face may go on reacting.", "rev-vdW-DF2": 0.0, "r²SCAN+rVV10": 0.0, "optB88-vdW": 0.0, "RPBE": 0.0}], "agreement": {"margin": 25.0, "all methods but RPBE": {"on_each_member's_sign": {"agree": 0, "disagree": 0, "too_close_to_tell": 4}, "on_each_pair's_order": {"agree": 0, "disagree": 0, "too_close_to_tell": 6}}, "all methods": {"on_each_member's_sign": {"agree": 0, "disagree": 0, "too_close_to_tell": 4}, "on_each_pair's_order": {"agree": 0, "disagree": 0, "too_close_to_tell": 6}}, "r²SCAN+rVV10 against rev-vdW-DF2": {"on_each_member's_sign": {"agree": 0, "disagree": 0, "too_close_to_tell": 4}, "on_each_pair's_order": {"agree": 0, "disagree": 0, "too_close_to_tell": 6}, "mean_difference": 0.0, "mean_absolute_difference_as_percent_of_the_mean_size": null, "mean_absolute_difference_in_changes_between_members_as_percent_of_their_mean_size": null}, "optB88-vdW against rev-vdW-DF2": {"on_each_member's_sign": {"agree": 0, "disagree": 0, "too_close_to_tell": 4}, "on_each_pair's_order": {"agree": 0, "disagree": 0, "too_close_to_tell": 6}, "mean_difference": 0.0, "mean_absolute_difference_as_percent_of_the_mean_size": null, "mean_absolute_difference_in_changes_between_members_as_percent_of_their_mean_size": null}, "RPBE against rev-vdW-DF2": {"on_each_member's_sign": {"agree": 0, "disagree": 0, "too_close_to_tell": 4}, "on_each_pair's_order": {"agree": 0, "disagree": 0, "too_close_to_tell": 6}, "mean_difference": 0.0, "mean_absolute_difference_as_percent_of_the_mean_size": null, "mean_absolute_difference_in_changes_between_members_as_percent_of_their_mean_size": null}}}]}